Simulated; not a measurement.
{"material": "P-3m1 CaZn₂As₂(0001) on F-43m CdSe(111)A", "family": "junctions of semiconductors and insulators", "design": {"substrate": "CdSe F-43m", "film": "CaZn2As2", "fit": 1}, "method": "One abrupt interface between two stoichiometric slabs in vacuum, at 0 K, with the film strained to the substrate. Indices are on the axes of each space group's standard setting. Each crystal was relaxed beforehand in r²SCAN+rVV10 in VASP. The learned potential PET-MAD ranked its faces and endings, and with D3 chose the arrangement, and but for magnetic metals and some other magnets set the film's thinning and inner displacements and each slab's far face, which DFT holds as they are. r²SCAN+rVV10 in our DFT code (PAW, 480 eV, dipole correction) relaxed up to 6 Å on each side of the interface, and the same atoms of each slab alone, for up to three pairs of endings. The values are those of the pair with the highest work of separation less the cost of its two cuts, which is the potential's less what the bare slabs gain in DFT. Band edges are those of the unstrained bulk crystals in HSE06, plus any spin–orbit shift from r²SCAN in VASP, lined up by the atoms' potentials in each slab's middle, and followed to the interface along any field there.", "check_against_measurements": {"summary": "The valence offsets were compared with published measurements on 103 pairs, whatever face was measured, and the conduction offsets on 40, many of them derived from measured gaps. They were 0.91 and 0.93 eV off (root mean square). Half of the valence offsets were within 0.38 eV, but 19 missed by over 1 eV, and the worst by 3.9 eV. Sorted afterwards, those with a face that is said to be made neutral by a partly filled plane, or with a warning of a field, did no better than predicting no change, and those with a gap of over 6 eV were about 1.2 eV off. The work and the dipole are unchecked. About a fifth of the library was added after this comparison: most of its magnets, ordered alloys and semimetals, every crystal of over 24 atoms, and those with Pr, Nd or a noble gas.", "properties": {"valence offset": {"bar": "missed, with a mean error in a change of 0.92 eV, against a bar of 0.35 and 1.76 for predicting no change", "least_change_taken_as_resolved": "0.95 eV"}, "conduction offset": {"bar": "missed, with a mean error in a change of 0.70 eV, against a bar of 0.35 and 1.42 for predicting no change", "least_change_taken_as_resolved": "0.95 eV"}}}, "known_limit": "Our DFT code often warns that a k-mesh, which is shifted off Γ, lacks the crystal's symmetry. For 107 bulk crystals with that warning, the HSE06 gaps were within 0.1 eV of VASP's. Its effect on the slabs is untested.", "warnings": ["Nothing tests how far the two crystals would react in time, or whether this interface could be grown. Other faces, endings or oxygen contents can give very different values."], "caution": "Some of these results are doubtful; see the notes after them.", "substrate": {"formula": "CdSe", "space_group": "F-43m", "lattice_lengths_A": [6.111, 6.111, 6.111], "face": "(111)A", "cells_in_the_ending": 4, "outer_planes_before_relaxing": "Cd₃, Se₄ at 0.9 Å", "on_the_relaxed_bare_face": "each element's outermost atom lies at a depth of 0.0 Å for Cd and 0.0 Å for Se", "hse06_gap_eV": 1.39, "r2scan_rvv10_gap_without_spin_orbit_coupling_eV": 1.01, "spin_orbit_coupling_included": true, "bare_ionisation_energy_eV": 5.53, "bare_electron_affinity_eV": 4.13}, "film": {"formula": "CaZn2As2", "space_group": "P-3m1", "lattice_lengths_A": [4.134, 4.134, 6.963], "face": "(0001)", "cells_in_the_ending": 1, "outer_planes_before_relaxing": "Zn, As at 0.8 Å, Ca at 2.6 Å", "on_the_relaxed_bare_face": "each element's outermost atom lies at a depth of 0.0 Å for Zn, 0.3 Å for As and 2.2 Å for Ca", "note": "The lattice lengths are the unstrained crystal's, and the bare levels the strained film's.", "hse06_gap_eV": 1.21, "r2scan_rvv10_gap_without_spin_orbit_coupling_eV": 0.89, "spin_orbit_coupling_included": true, "bare_ionisation_energy_eV": 4.72, "bare_electron_affinity_eV": 3.51}, "fit": "4 cells of CaZn₂As₂(0001) on 4 of CdSe(111)A, with [1-210] along [10-1], in 64.7 Å² and 136 atoms; the film is strained by +4.5% and +4.5% in the plane and −2.5% along its normal", "values": {"valence_offset_eV": 1.2, "conduction_offset_eV": 1.02, "work_of_separation_J_per_m2": 0.84, "shortest_distance_across_A": 2.65, "interface_dipole_eV": 0.4, "alignment": "staggered (type II), with the lower conduction edge in CdSe and the higher valence edge in CaZn₂As₂"}, "standard_errors": {"valence_offset_eV": 0.2, "conduction_offset_eV": 0.2, "interface_dipole_eV": 0.2}, "definitions": {"valence_offset_eV": "The film's valence edge less the substrate's.", "conduction_offset_eV": "The film's conduction edge less the substrate's.", "work_of_separation_J_per_m2": "The energy to part the interface into two relaxed slabs, with the film still strained.", "shortest_distance_across_A": "The shortest distance between an atom of the substrate and one of the film.", "interface_dipole_eV": "How far joining raises the film's levels against the substrate's, from where a common vacuum level puts them.", "standard_errors": "Rough allowances for tied endings, a field in a slab, charge in r²SCAN's bands or a semimetal's gap on the k-mesh. They aren't statistical, and leave out the method's own error."}, "search": ["the learned potential PET-MAD, with D3's dispersion, relaxed 32 placings of 2 pairs of endings, and has a work of separation of 0.90 J/m² for this one", "CdSe(111)A is made neutral by a partly filled outer plane, and ends, before relaxing and in 4 cells of its face, in Cd₃, Se₄ at 0.9 Å", "CaZn₂As₂ ends, before relaxing and in one cell of its face, in Zn, As at 0.8 Å, Ca at 2.6 Å"], "other_endings": ["in the same DFT with CdSe ending in Se, Cd₄ at 2.6 Å, which ranks 0.66 J/m² behind: valence offset +1.19 eV, conduction offset +1.01 eV, dipole −0.23 eV and work of separation 0.29 J/m², with a bare ionisation energy of 6.15 eV for CdSe and As–Se nearest across (its joined cell's furthest atom, of Se, moved 1.41 Å; less sure, for a field in a slab, charge in r²SCAN's own bands, a rearranged joined cell and a rearranged bare slab)"], "bonding": "shortest distance across 2.65 Å (Zn–Se, the film's atom first); contacts within 1.17 times their covalent radii and 0.7 Å of both atoms' shortest: Zn–Se 4.6 per nm² at 2.65–2.66 Å, As–Cd 4.6 per nm² at 2.77 Å", "structure": {"cell_A": [[8.642, 0.0, 0.0], [-4.321, 7.484, 0.0], [0.0, 0.0, 64.0]], "symbols": "Cd Se Se Se Se Cd Cd Cd Cd Se Se Se Se Cd Cd Cd Cd Se Se Se Se Cd Cd Cd Cd Se Se Se Se Cd Cd Cd Cd Se Se Se Se Cd Cd Cd Cd Se Se Se Se Cd Cd Cd Cd Se Se Se Se Cd Cd Cd Zn As Ca As Zn Zn As Ca As Zn Zn As Ca As Zn Zn As Ca As Zn Zn As Ca As Zn Zn As Ca As Zn Zn As Ca As Zn Zn As Ca As Zn Zn As Ca As Zn Zn As Ca As Zn Zn As Ca As Zn Zn As Ca As Zn Zn As Ca As Zn Zn As Ca As Zn Zn As Ca As Zn Zn As Ca As Zn", "substrate_atoms": 56, "positions_from_the_learned_potential_A": [[6.51, 1.25, 7.09], [2.17, 6.33, 8.11], [4.42, 2.44, 8.11], [-2.16, 6.24, 7.9], [-0.07, 2.45, 8.13], [-4.14, 7.38, 9.1], [-2.15, 3.95, 9.1], [-0.17, 7.38, 9.09], [2.19, 3.74, 8.8], [-4.32, 7.48, 11.72], [-2.16, 3.75, 11.72], [-0.0, 7.48, 11.71], [2.16, 3.74, 11.52], [2.16, 1.25, 12.53], [0.0, 4.99, 12.53], [6.48, 1.25, 12.53], [4.32, 4.99, 12.53], [2.16, 1.25, 15.18], [0.0, 4.99, 15.18], [6.48, 1.25, 15.18], [4.32, 4.99, 15.18], [4.32, 2.49, 16.06], [2.16, 6.24, 16.06], [0.0, 2.49, 16.06], [-2.16, 6.24, 16.06], [4.32, 2.49, 18.71], [2.16, 6.24, 18.71], [0.0, 2.49, 18.71], [-2.16, 6.24, 18.71], [-2.16, 3.74, 19.59], [0.0, -0.0, 19.59], [2.16, 3.74, 19.59], [-0.0, 7.48, 19.59], [-2.16, 3.74, 22.23], [0.0, -0.0, 22.23], [2.16, 3.74, 22.23], [-0.0, 7.48, 22.23], [0.0, 4.99, 23.12], [2.16, 1.25, 23.12], [4.32, 4.99, 23.12], [6.48, 1.25, 23.12], [-0.01, 4.99, 25.79], [2.15, 1.24, 25.76], [4.31, 4.98, 25.76], [6.48, 1.23, 25.76], [2.16, 6.23, 26.64], [4.32, 2.48, 26.56], [-2.18, 6.24, 26.64], [-0.01, 2.49, 26.64], [2.39, 6.31, 29.29], [4.34, 2.44, 29.24], [-2.35, 6.3, 29.3], [0.02, 2.19, 29.29], [-2.01, 3.76, 29.8], [0.02, 7.29, 29.8], [2.05, 3.76, 29.8], [2.17, 3.72, 56.91], [2.17, 6.21, 56.59], [0.0, 4.97, 54.7], [2.17, 3.72, 52.94], [2.17, 6.21, 52.23], [2.17, 3.72, 50.4], [2.17, 6.21, 49.69], [0.01, 4.96, 47.92], [2.17, 3.72, 46.16], [2.17, 6.21, 45.44], [2.17, 3.72, 43.61], [2.17, 6.21, 42.9], [0.01, 4.96, 41.13], [2.17, 3.72, 39.37], [2.17, 6.21, 38.65], [2.17, 3.72, 36.82], [2.16, 6.21, 36.12], [0.0, 4.97, 34.32], [2.16, 3.72, 32.56], [2.26, 6.27, 31.93], [4.33, 7.46, 56.91], [0.0, 2.47, 56.59], [6.49, 1.23, 54.7], [4.33, 7.46, 52.94], [0.01, 2.47, 52.23], [4.33, 7.46, 50.4], [0.01, 2.47, 49.69], [6.49, 1.22, 47.92], [4.33, 7.46, 46.16], [0.01, 2.47, 45.44], [4.33, 7.46, 43.61], [0.01, 2.47, 42.9], [6.49, 1.22, 41.13], [4.33, 7.46, 39.37], [0.01, 2.47, 38.65], [4.33, 7.46, 36.82], [0.01, 2.48, 36.12], [6.51, 1.21, 34.36], [4.32, 7.46, 32.68], [0.0, 2.36, 31.93], [6.49, 3.72, 56.91], [-2.16, 6.21, 56.59], [4.33, 4.97, 54.7], [6.49, 3.72, 52.94], [-2.15, 6.21, 52.23], [6.49, 3.72, 50.4], [-2.15, 6.21, 49.69], [4.33, 4.96, 47.92], [6.49, 3.72, 46.16], [-2.15, 6.21, 45.44], [6.49, 3.72, 43.61], [-2.15, 6.21, 42.9], [4.33, 4.96, 41.13], [6.49, 3.72, 39.37], [-2.15, 6.21, 38.65], [6.49, 3.72, 36.82], [-2.15, 6.21, 36.12], [4.33, 4.99, 34.36], [6.49, 3.72, 32.56], [-2.26, 6.27, 31.92], [0.01, 7.46, 56.91], [4.33, 2.47, 56.59], [2.16, 1.23, 54.7], [0.01, 7.46, 52.94], [4.33, 2.47, 52.23], [0.01, 7.46, 50.4], [4.33, 2.47, 49.69], [2.17, 1.22, 47.92], [0.01, 7.46, 46.16], [4.33, 2.47, 45.44], [0.01, 7.46, 43.61], [4.33, 2.47, 42.9], [2.17, 1.22, 41.13], [0.01, 7.46, 39.37], [4.33, 2.47, 38.65], [0.01, 7.46, 36.82], [4.33, 2.47, 36.11], [2.14, 1.21, 34.36], [0.0, 7.45, 32.56], [4.33, 2.47, 32.05]], "relaxed_positions_A": [[6.51, 1.25, 7.09], [2.17, 6.33, 8.11], [4.42, 2.44, 8.11], [-2.16, 6.24, 7.9], [-0.07, 2.45, 8.13], [-4.14, 7.38, 9.1], [-2.15, 3.95, 9.1], [-0.17, 7.38, 9.09], [2.19, 3.74, 8.8], [-4.32, 7.48, 11.72], [-2.16, 3.75, 11.72], [-0.0, 7.48, 11.71], [2.16, 3.74, 11.52], [2.16, 1.25, 12.53], [0.0, 4.99, 12.53], [6.48, 1.25, 12.53], [4.32, 4.99, 12.53], [2.16, 1.25, 15.18], [0.0, 4.99, 15.18], [6.48, 1.25, 15.18], [4.32, 4.99, 15.18], [4.32, 2.49, 16.06], [2.16, 6.24, 16.06], [0.0, 2.49, 16.06], [-2.16, 6.24, 16.06], [4.32, 2.49, 18.71], [2.16, 6.24, 18.71], [0.0, 2.49, 18.71], [-2.16, 6.24, 18.71], [-2.16, 3.74, 19.59], [0.0, 0.0, 19.59], [2.16, 3.74, 19.59], [0.0, 7.48, 19.59], [-2.16, 3.74, 22.23], [0.0, 0.0, 22.23], [2.16, 3.74, 22.23], [0.0, 7.48, 22.23], [0.0, 4.99, 23.12], [2.16, 1.25, 23.12], [4.32, 4.99, 23.12], [6.48, 1.25, 23.12], [-0.01, 4.99, 25.78], [2.15, 1.24, 25.75], [4.32, 4.99, 25.75], [6.49, 1.24, 25.75], [2.16, 6.23, 26.65], [4.32, 2.48, 26.56], [-2.17, 6.24, 26.65], [-0.0, 2.49, 26.65], [2.4, 6.31, 29.28], [4.34, 2.45, 29.22], [-2.36, 6.31, 29.29], [0.02, 2.19, 29.28], [-2.01, 3.77, 29.78], [0.02, 7.29, 29.78], [2.06, 3.76, 29.78], [2.16, 3.72, 56.94], [2.16, 6.21, 56.61], [-0.0, 4.97, 54.72], [2.16, 3.72, 52.96], [2.16, 6.21, 52.25], [2.16, 3.72, 50.43], [2.16, 6.21, 49.71], [0.0, 4.97, 47.95], [2.16, 3.72, 46.18], [2.16, 6.21, 45.46], [2.16, 3.72, 43.64], [2.16, 6.21, 42.92], [0.0, 4.97, 41.16], [2.16, 3.72, 39.39], [2.16, 6.21, 38.67], [2.16, 3.72, 36.85], [2.15, 6.21, 36.12], [0.0, 4.97, 34.35], [2.16, 3.72, 32.55], [2.26, 6.27, 31.94], [4.32, 7.46, 56.94], [0.0, 2.47, 56.61], [6.48, 1.23, 54.72], [4.32, 7.46, 52.96], [0.0, 2.47, 52.25], [4.32, 7.46, 50.43], [0.0, 2.47, 49.71], [6.48, 1.22, 47.95], [4.32, 7.46, 46.18], [0.0, 2.47, 45.46], [4.32, 7.46, 43.64], [0.0, 2.47, 42.92], [6.48, 1.22, 41.16], [4.32, 7.46, 39.39], [0.0, 2.47, 38.67], [4.32, 7.46, 36.85], [0.0, 2.48, 36.12], [6.5, 1.21, 34.39], [4.32, 7.46, 32.67], [0.0, 2.36, 31.94], [6.48, 3.72, 56.94], [-2.16, 6.21, 56.61], [4.32, 4.97, 54.72], [6.48, 3.72, 52.96], [-2.16, 6.21, 52.25], [6.48, 3.72, 50.43], [-2.16, 6.21, 49.71], [4.32, 4.97, 47.95], [6.48, 3.72, 46.18], [-2.16, 6.21, 45.46], [6.48, 3.72, 43.64], [-2.16, 6.21, 42.92], [4.32, 4.97, 41.16], [6.48, 3.72, 39.39], [-2.16, 6.21, 38.67], [6.48, 3.72, 36.85], [-2.15, 6.21, 36.12], [4.32, 4.99, 34.38], [6.5, 3.72, 32.55], [-2.26, 6.27, 31.93], [0.0, 7.46, 56.94], [4.32, 2.47, 56.61], [2.16, 1.23, 54.72], [0.0, 7.46, 52.96], [4.32, 2.47, 52.25], [0.0, 7.46, 50.43], [4.32, 2.47, 49.71], [2.16, 1.22, 47.95], [0.0, 7.46, 46.18], [4.32, 2.47, 45.46], [0.0, 7.46, 43.64], [4.32, 2.47, 42.92], [2.16, 1.22, 41.16], [0.0, 7.46, 39.39], [4.32, 2.47, 38.67], [0.0, 7.46, 36.85], [4.32, 2.47, 36.11], [2.14, 1.21, 34.38], [0.01, 7.45, 32.55], [4.33, 2.47, 32.05]], "largest_force_eV_per_A": 0.041}, "notes_on_the_results": {"warnings": ["CdSe's bare levels, and so the dipole, are those of its partly filled plane, and may be far from a real surface's. So may the line-up, where the crystals hardly bond.", "In the slab of CaZn₂As₂, the elements' potentials have shifted from the bulk's by amounts that differ by 0.29 eV, and their mean places its edges.", "In r²SCAN's narrower gaps the two crystals' bands overlap, so charge that passes between them may make the offsets too small."]}, "run_times": ["structure search with the learned potential PET-MAD and D3 (136 atoms): 198 s on 16 vCPUs (AMD EPYC).", "r²SCAN+rVV10 potentials and edges of a bulk crystal in our DFT code, 2 runs (2 to 5 atoms): 6 to 8 s each on 16 vCPUs (Intel Xeon).", "HSE06 band edges of a bulk crystal in our DFT code, 2 runs (2 to 5 atoms): 11 to 12 s each on 16 vCPUs (Intel Xeon).", "r²SCAN+rVV10 relaxation of a slab in our DFT code, 5 runs (56 to 136 atoms): 47 to 889 s each on 16 vCPUs (Intel Xeon).", "r²SCAN+rVV10 single point of a slab in our DFT code, 5 runs (56 to 136 atoms): 148 to 568 s each on 16 vCPUs (Intel Xeon)."]}